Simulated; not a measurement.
{"film": "amorphous In–Ga–Zn oxide (In:Ga:Zn = 10:1:1)", "defect": "an added N₂ molecule", "series": "N₂ molecules in amorphous In–Ga–Zn oxide (In:Ga:Zn = 10:1:1), from site to site", "method": "Plane-wave PAW DFT in our DFT code, at the one k-point (¼, ¼, ¼) and at the film's own fixed lattice. r²SCAN found the structures, with the middle of a smooth cutoff at 330 eV in the searches and then at 540 eV. HSE06, DD-PBE0 and HISS are single points at those structures, at 510 eV. DD-PBE0 has 1/ε∞ = 0.25 of exact exchange, by the film's calculated ε∞, and HISS is a double range-separated hybrid. An even number of electrons was relaxed without spin, and then tested for a lower magnetic state in r²SCAN, but not in the hybrids. \"HSE06, relaxed\" is no single point, but has each structure converged again in HSE06. At each charge DFT relaxed starting structures about the site. Where a first round of those gave a form of the wanted sort, with an even number of electrons, a learned potential proposed more. The lowest form of that sort was taken, which needn't be the lowest in the cell. Where hops were searched, it then settled, step by step, into any lower minimum that it reaches with its charge kept, either over less than 0.2 eV or, if that minimum is no hop away, by a way no higher than its lowest hop. The film wasn't annealed about it. Only whole, neutral N₂ was searched. The first starts lay within about 3.5 Å of the chosen O, and were followed wherever they relaxed to. No dispersion correction was added, which would lower a molecule's energy in the film. Its turning and rattling are treated as harmonic vibrations, which is crude in a wide void. A hop moves the defect by over 1.5 Å, or changes which anions are bonded to each other. It keeps its charge all the way, and in r²SCAN has a barrier back of at least 0.15 eV. Ways on which the charge leaves for a band weren't aimed at, and don't count. A hop may only cross the void that it's in, and leaving that can take several times as much, so the lowest doesn't show how mobile it is. It starts beside its cell's widest void, so the barriers to leaving that are probably higher than those between narrower places. A hop's barrier is r²SCAN's highest saddle over the start, with no zero-point energy or correction for images. Where it has several, those within 0.1 eV of that one were tested too, and some lower ones, as where its prefactor is large. Its rate adds the waiting time over any of them that lengthens the wait by a quarter or more in some method. An untested one may still be the slowest. A rate is along that one way, and counts no time in any minimum but the start. A hop's end may fall further. A single hop may be undone, so these aren't the activation energies of diffusion. Climbing-image nudged elastic bands (NEBs) ran towards the likeliest neighbouring minima. A saddle was sought at each hump, and any that converged was relaxed down both sides, until saddles, or NEBs with no hump, joined the two ends, or a few rounds had run. The lowest hops found are given, with each sort of end in turn. Rates are from harmonic transition-state theory with quantum modes and no thermal expansion, times Skodje and Truhlar's tunnelling factor for a parabolic barrier. A prefactor is one saddle's rate divided by exp(−barrier/kT), so it includes the zero-point energy, which the barrier leaves out. Every method's rate has r²SCAN's prefactor, in which any other mode within 15 cm⁻¹ of zero counts as 15. The modes are the whole cell's, at the lower cutoff. Structures and charges are r²SCAN's. A way that was still unjoined after a few rounds of NEBs was dropped, unless those put it under every joined hop, in which case more were run. In, Ga and Zn count as bonded to O, F or N within 2.65, 2.35 and 2.5 Å, and to Cl within 0.35 more. Two anions are bonded within 2.1 Å, or 2.3 with Cl. A metal's count of O leaves out an added O₂. Its bond to O is broken or made if it passes that length by 0.15 Å on both sides.", "film's_making": "The film is modelled by 7 cubic, periodic and stoichiometric cells of 177 atoms, with no surface and no hydrogen of their own. A learned potential cooled each from a melt, at 30 K/ps from 1,900 to 700 K, at no pressure. Most compositions were cooled more slowly, but those like this one then tend to crystallise. 1 more of this film's cells was dropped for beginning to crystallise. r²SCAN relaxed the cells to zero pressure, though a cube keeps a shear stress of about 1 GPa, and aged them: it put a vacancy (neutral, and +2) or a proton at each O, or a hydride beside each metal atom, relaxed, undid that and relaxed again, and kept any form that was over 0.04 eV lower with no O–O or metal–metal bond. A wider search can still find lower ones. A sputtered or ALD film isn't made so, and its structure may differ.", "known_errors": "At 14 sites of seven such defects in two compositions, r²SCAN's search was repeated with about twice the starts and paths. Two, of F and Cl in an O's place, found lower starts and hadn't ended. Of the others' 14 lowest barriers, eight stayed within 0.05 eV, and six fell, by 3 to 23%, so a lower hop is often missed. Converged again in cells four times as large, in r²SCAN at the lower cutoff, 13 barriers moved by 0.06 eV (root mean square; 4% of their mean), and one of them by about 20%. Another, which moves 26 atoms, didn't converge there. At the same structures, 94 r²SCAN barriers, none of them O₂'s, differed in VASP by 0.05 eV (root mean square; 4% of their mean), and the oxide ion's by 9%. Against the RPA at the same structures, 131 barriers of F, Cl, N₂ and the oxide ion differed by 8% in r²SCAN, 4% in HSE06, 5% in DD-PBE0 and 14% in HISS (root mean squares, over their mean of 1.3 eV). These defects' prefactors weren't tested, and nor was the harmonic approximation.", "lab_check": "We know of no measured barrier or rate that is surely this defect's, so these values are unchecked.", "cell": {"atoms": "In60 Ga6 Zn6 O105", "side_Å": 13.31, "film's_density_g/cm³": 6.57}, "site": "cell 2, site 129, an O that was chosen beside its cell's widest void", "charges": [{"charge": "0", "start": {"it_is": "an N₂ molecule", "bonds": ["N–N at 1.094 Å"], "its_anions": [{"atom": "N", "its_metals_(and_how_many_O_each_has)": "In at 2.61 Å (5 O)", "Bader_charge_e": -0.12}, {"atom": "N", "its_metals_(and_how_many_O_each_has)": "none", "Bader_charge_e": 0.02}]}, "search": "12 relaxations at neighbouring places, 7 NEBs and 4 saddles, some of which may be the same", "hops": [{"hop": "N₂ moves to another place", "its_move_Å": 4.18, "saddles_on_the_way": 1, "film's_change": {"furthest_move": "N by 4.31 Å", "move_over_0.5_Å": "2 N and 1 O"}, "saddle": {"its_unstable_mode_moves_most": "N", "bonds": ["N–N at 1.104 Å"], "its_anions": [{"atom": "N", "its_metals_(and_how_many_O_each_has)": "In at 2.44 Å (5 O)", "Bader_charge_e": -0.04}, {"atom": "N", "its_metals_(and_how_many_O_each_has)": "In at 2.61 Å (5 O)", "Bader_charge_e": -0.12}], "atoms_within_3.5_Å_of_the_moving_N_xyz": "N 0.00 0.00 0.00; N 0.20 0.93 -0.55; O -0.34 1.41 1.95; O 0.02 -0.74 -2.33; In 0.70 -2.36 -0.85; In 1.59 1.86 1.22; In -2.01 0.00 -1.94; O -1.93 1.80 -1.01; O -0.26 -2.66 0.95; O 2.45 -1.36 -0.95; O 2.53 1.42 -0.72; O 2.43 0.12 2.13; O -2.79 -1.54 -0.54; Ga -2.05 -2.35 0.93; In -1.91 2.55 0.97; In 2.19 -0.05 -2.57; In -1.11 0.01 3.24", "imaginary_wavenumber_cm⁻¹": 62}, "end": {"it_is": "an N₂ molecule", "bonds": ["N–N at 1.101 Å"], "its_anions": [{"atom": "N", "its_metals_(and_how_many_O_each_has)": "none", "Bader_charge_e": -0.12}, {"atom": "N", "its_metals_(and_how_many_O_each_has)": "In at 2.43 Å (5 O)", "Bader_charge_e": -0.08}]}, "end_over_the_start_eV": {"r²SCAN": 1.2, "HSE06": 1.25, "DD-PBE0": 1.26, "HISS": 1.28, "HSE06, relaxed": 1.27}, "barrier_eV": {"r²SCAN": 1.84, "HSE06": 1.85, "DD-PBE0": 1.85, "HISS": 1.88, "HSE06, relaxed": 1.85}, "barrier's_range_across_methods": {"eV": 0.04, "percent_of_their_mean": 2}, "zero-point_change_eV": 0.02, "rates": {"100 °C": {"prefactor_THz": 0.25, "log10_of_the_rate_per_second": {"r²SCAN": -13.4, "HSE06": -13.5, "DD-PBE0": -13.6, "HISS": -13.9, "HSE06, relaxed": -13.5}, "range_in_decades": 0.5}, "250 °C": {"prefactor_THz": 0.25, "log10_of_the_rate_per_second": {"r²SCAN": -6.3, "HSE06": -6.4, "DD-PBE0": -6.4, "HISS": -6.7, "HSE06, relaxed": -6.4}, "range_in_decades": 0.4}, "400 °C": {"prefactor_THz": 0.25, "log10_of_the_rate_per_second": {"r²SCAN": -2.3, "HSE06": -2.4, "DD-PBE0": -2.4, "HISS": -2.6, "HSE06, relaxed": -2.4}, "range_in_decades": 0.3}}}], "barriers_of_the_other_hops_that_were_found,_in_r²SCAN_at_the_lower_cutoff_eV": [1.93]}], "note_on_the_runs": "A run of rough relaxations has up to four, with the time of all and the steps of the longest.", "run_times": ["rough r²SCAN relaxations of a search, in our DFT code, 3 runs (179 atoms): 854 to 938 s each on 4 vCPUs (AMD EPYC).", "rough r²SCAN bands, with their saddles and descents, in our DFT code, 7 runs (179 atoms): 879 to 3,683 s each on 4 vCPUs (AMD EPYC).", "r²SCAN saddle search and single point, in our DFT code (179 atoms): 534 s on 8 vCPUs (Intel Xeon).", "single points in HSE06, DD-PBE0, HISS, with the search for lower states, in our DFT code, 2 runs (179 atoms): 893 to 1,200 s each on 16 vCPUs (AMD EPYC, Intel Xeon).", "HSE06 saddle search and single point, in our DFT code (179 atoms): 4,102 s on 16 vCPUs (Intel Xeon).", "r²SCAN relaxation and single point, in our DFT code (179 atoms): 406 s on 8 vCPUs (Intel Xeon).", "HSE06 relaxation and single point, in our DFT code (179 atoms): 536 s on 16 vCPUs (AMD EPYC).", "the whole cell's rough r²SCAN force constants, by finite differences, in our DFT code, 2 runs (179 atoms): 276 to 294 s each on one H100."]}